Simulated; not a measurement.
{"material": "amorphous Si₅₁Al₄₉ oxynitride with 8% N", "family": "silicate, aluminate and oxynitride glasses", "design": {"Al": 49, "Mg": 0, "Sr": 0, "La": 0, "Y": 0, "Sc": 0, "Ta": 0, "Ti": 0, "nitrogen": 8}, "nominal_atomic_percent": {"Si": 18.98, "Al": 18.23, "O": 57.77, "N": 5.02}, "method": "One small cell of this glass, which a learned potential quenched from the melt. r²SCAN in the DFT code relaxed the atoms without spin, in a cell whose volume the potential had set, and HSE06 was run on the result. A gap lies between a cell's highest filled and lowest empty levels at Γ, so tail and defect states count. The formation energy is from the elements' crystals and O₂ and N₂ molecules, with no correction. The quench is many orders of magnitude faster than any real melt's, and the glass has no hydrogen or pores, so a deposited film may be denser or lighter. This composition may crystallise, unmix or lose nitrogen when it is really melted.", "check_against_measurements": "None of these values has been checked against measurements.", "atoms_in_the_cell": {"Al": 16, "N": 4, "O": 48, "Si": 15}, "shows_crystalline_order": false, "formation_energy_ev_per_atom": -2.822, "r2scan_gap_ev": 3.215, "hse06_gap_ev": 4.169, "relaxation": {"converged": true, "steps": 5, "energy_change_ev": -0.098, "largest_force_left_ev_per_angstrom": 0.054}, "structure_from_the_learned_potential": {"cubic_cell_side_angstrom": 10.218, "positions_angstrom": {"Al": [[0.045, 8.93, 5.941], [3.795, 3.431, 2.026], [0.524, 0.064, 3.244], [1.317, 4.289, 0.306], [7.286, 5.035, 9.516], [5.569, 1.891, 3.649], [3.389, 4.083, 4.93], [3.223, 8.417, 9.363], [0.656, 2.201, 5.822], [5.67, 4.626, 7.121], [2.157, 0.503, 0.969], [1.599, 7.668, 2.996], [8.229, 6.545, 6.811], [1.742, 0.61, 7.895], [3.157, 3.203, 8.01], [0.862, 4.371, 3.398]], "N": [[2.73, 4.42, 9.286], [0.081, 8.632, 4.02], [8.319, 1.865, 1.852], [3.366, 8.007, 3.23]], "O": [[1.118, 8.25, 1.438], [1.628, 7.812, 9.187], [3.966, 5.497, 4.016], [5.488, 4.943, 8.854], [7.415, 8.783, 1.197], [9.276, 2.782, 6.226], [1.475, 0.649, 9.574], [9.424, 3.835, 3.405], [7.6, 0.791, 6.756], [3.223, 9.663, 5.306], [5.68, 6.924, 2.202], [8.286, 6.998, 2.89], [8.876, 0.522, 9.971], [7.383, 2.128, 4.422], [6.372, 6.239, 6.556], [9.999, 1.421, 4.125], [7.415, 6.201, 0.513], [5.995, 1.166, 0.244], [7.247, 9.231, 8.819], [5.617, 7.559, 4.512], [1.912, 2.259, 7.162], [6.073, 8.922, 6.624], [4.971, 0.265, 3.536], [0.666, 6.177, 3.441], [3.007, 9.46, 7.811], [2.319, 0.122, 2.912], [4.111, 1.841, 8.681], [3.736, 9.849, 0.163], [3.474, 1.87, 1.075], [7.346, 3.419, 10.117], [1.971, 3.965, 2.058], [4.028, 4.07, 6.607], [4.098, 2.895, 3.834], [9.086, 6.419, 5.329], [0.591, 0.326, 6.487], [5.847, 2.789, 2.168], [0.134, 2.964, 0.173], [8.222, 5.524, 8.149], [4.104, 6.961, 9.69], [3.959, 7.363, 6.577], [4.412, 4.761, 1.082], [6.666, 3.32, 6.642], [0.512, 5.846, 0.422], [0.47, 0.782, 1.637], [1.403, 7.912, 6.309], [8.65, 8.483, 6.749], [9.394, 8.111, 9.879], [1.62, 3.624, 4.86]], "Si": [[4.093, 5.335, 9.818], [7.419, 9.504, 7.261], [4.614, 6.872, 3.414], [2.851, 8.558, 6.44], [7.183, 7.214, 1.696], [5.482, 7.544, 6.082], [7.767, 2.298, 6.147], [9.491, 7.05, 3.926], [3.609, 9.636, 3.712], [8.781, 2.375, 3.408], [0.588, 7.418, 0.104], [6.89, 2.357, 0.982], [4.421, 1.157, 10.094], [8.258, 9.228, 10.089], [9.633, 1.632, 0.69]]}}, "structure_relaxed_by_dft": {"cubic_cell_side_angstrom": 10.218, "positions_angstrom": {"Al": [[0.071, 8.918, 5.954], [3.772, 3.453, 2.011], [0.493, 0.041, 3.226], [1.293, 4.315, 0.273], [7.301, 5.025, 9.522], [5.543, 1.889, 3.617], [3.393, 4.088, 4.928], [3.243, 8.409, 9.377], [0.656, 2.206, 5.84], [5.676, 4.612, 7.133], [2.147, 0.509, 0.967], [1.594, 7.675, 3.002], [8.237, 6.504, 6.808], [1.766, 0.615, 7.913], [3.145, 3.218, 8.025], [0.851, 4.366, 3.384]], "N": [[2.73, 4.439, 9.29], [0.081, 8.629, 4.043], [8.32, 1.872, 1.851], [3.363, 7.994, 3.219]], "O": [[1.083, 8.269, 1.464], [1.646, 7.823, 9.223], [3.975, 5.501, 4.016], [5.5, 4.924, 8.858], [7.414, 8.791, 1.182], [9.277, 2.794, 6.238], [1.47, 0.666, 9.58], [9.417, 3.823, 3.411], [7.641, 0.776, 6.73], [3.222, 9.641, 5.308], [5.674, 6.933, 2.191], [8.286, 7.005, 2.863], [8.887, 0.528, 9.976], [7.38, 2.129, 4.421], [6.367, 6.229, 6.547], [9.986, 1.404, 4.127], [7.433, 6.213, 0.499], [5.985, 1.177, 0.254], [7.261, 9.238, 8.813], [5.607, 7.579, 4.514], [1.915, 2.258, 7.165], [6.088, 8.91, 6.62], [4.958, 0.258, 3.535], [0.654, 6.184, 3.429], [3.02, 9.452, 7.816], [2.304, 0.116, 2.934], [4.091, 1.841, 8.689], [3.722, 9.857, 0.172], [3.46, 1.881, 1.078], [7.347, 3.406, 10.121], [1.961, 3.991, 2.042], [4.037, 4.068, 6.601], [4.081, 2.892, 3.824], [9.068, 6.399, 5.309], [0.607, 0.318, 6.494], [5.854, 2.808, 2.17], [0.109, 2.981, 0.162], [8.241, 5.48, 8.142], [4.143, 6.964, 9.69], [3.966, 7.357, 6.584], [4.412, 4.783, 1.087], [6.657, 3.293, 6.634], [0.495, 5.867, 0.448], [0.469, 0.808, 1.643], [1.414, 7.893, 6.329], [8.67, 8.462, 6.754], [9.401, 8.122, 9.867], [1.62, 3.631, 4.851]], "Si": [[4.101, 5.34, 9.816], [7.445, 9.492, 7.253], [4.622, 6.875, 3.409], [2.855, 8.545, 6.458], [7.176, 7.224, 1.671], [5.486, 7.531, 6.083], [7.777, 2.292, 6.142], [9.479, 7.049, 3.911], [3.601, 9.619, 3.713], [8.778, 2.364, 3.407], [0.585, 7.436, 0.12], [6.887, 2.357, 0.99], [4.412, 1.159, 10.106], [8.269, 9.237, 10.088], [9.63, 1.645, 0.685]]}}, "run_times": ["a learned potential's quench at 7 K/ps in LAMMPS, 4 melts to a run, 4 runs (398 to 403 atoms): 4,338 to 4,440 s each on 4 vCPUs (AMD EPYC).", "a learned potential's quench of 6 small cells in LAMMPS (78 atoms): 252 s on 4 vCPUs (AMD EPYC).", "r²SCAN relaxation, 6 runs (78 to 83 atoms): 14 to 49 s each on 16 vCPUs (AMD EPYC, Intel Xeon).", "r²SCAN single point, 6 runs (78 to 83 atoms): 5 to 19 s each on 16 vCPUs (AMD EPYC, Intel Xeon).", "HSE06 single point, 6 runs (78 to 83 atoms): 11 to 47 s each on 16 vCPUs (AMD EPYC, Intel Xeon)."]}